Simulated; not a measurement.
{"formula": "Bi(TeO3)F", "space_group": "Pca2_1", "property": "Raman spectrum", "method": {"name": "harmonic modes at Γ, from force constants, Born charges and Raman tensors by perturbation theory in r²SCAN, with Placzek's formula for a powder's areas at 532 nm and 300 K, off resonance", "program": "The DFT code, with our own scripts for the modes, their symmetries and their areas", "known_error": "In our tests on 40 insulators, half of 110 measured Raman lines were met within 1.4%, and nine in ten within 7%; the line of largest area was the one that is measured strongest in 8 of 10 crystals (whose spectra we took from memory), and no efficiency was set against a measured one."}, "notes": ["Strongest means of largest area. Widths aren't calculated, and a narrow line may stand taller.", "Only a few kinds of bond are examined in naming a mode's motion, so it may also stretch others.", "The vibrations are calculated without spin–orbit coupling, which can shift them with such heavy atoms.", "Stability away from Γ wasn't calculated.", "The remaining notes are on the crystal's structure and ground state.", "With spin–orbit coupling a gap in r²SCAN is usually too narrow, so it needn't be nearer the real one than the gap without."], "values": {"lines_allowed_by_symmetry": 69, "strongest_line_cm-1": 56, "strongest_line_percent_of_area": 29, "strongest_line_efficiency_1e-9_per_cm_per_sr": 730, "total_efficiency_1e-9_per_cm_per_sr": 2600, "lines": [{"frequency_cm-1": 35, "symmetry": "A1", "area_percent_of_strongest": null, "kinetic_energy_and_motion": "Bi 69%, F 16%"}, {"frequency_cm-1": 36, "symmetry": "B2", "area_percent_of_strongest": null, "kinetic_energy_and_motion": "Bi 83%"}, {"frequency_cm-1": 48, "symmetry": "A2", "area_percent_of_strongest": null, "kinetic_energy_and_motion": "Bi 65%, Te 24%"}, {"frequency_cm-1": 56, "symmetry": "A1", "area_percent_of_strongest": 100, "kinetic_energy_and_motion": "Te 44%, Bi 38%"}, {"frequency_cm-1": 63, "symmetry": "A2", "area_percent_of_strongest": "<1", "kinetic_energy_and_motion": "Bi 49%, Te 41%"}, {"frequency_cm-1": 70, "symmetry": "B1", "area_percent_of_strongest": 4, "kinetic_energy_and_motion": "Bi 52%, Te 27%"}, {"frequency_cm-1": 72, "symmetry": "B2", "area_percent_of_strongest": "<1", "kinetic_energy_and_motion": "Te 68%, O 21%; shifts TeO₃ groups"}, {"frequency_cm-1": 73, "symmetry": "A1", "area_percent_of_strongest": 16, "kinetic_energy_and_motion": "Bi 66%, Te 15%"}, {"frequency_cm-1": 88, "symmetry": "B1", "area_percent_of_strongest": "<1", "kinetic_energy_and_motion": "F 43%, Bi 33%"}, {"frequency_cm-1": 90, "symmetry": "B2", "area_percent_of_strongest": 2, "kinetic_energy_and_motion": "Bi 88%"}, {"frequency_cm-1": 97, "symmetry": "B1", "area_percent_of_strongest": 1, "kinetic_energy_and_motion": "Te 42%, O 34%, Bi 23%"}, {"frequency_cm-1": 99, "symmetry": "A2", "area_percent_of_strongest": "<1", "kinetic_energy_and_motion": "Bi 70%, F 21%"}, {"frequency_cm-1": 109, "symmetry": "A1", "area_percent_of_strongest": 4, "kinetic_energy_and_motion": "Bi 39%, Te 33%, O 18%"}, {"frequency_cm-1": 110, "symmetry": "A2", "area_percent_of_strongest": "<1", "kinetic_energy_and_motion": "F 37%, Te 28%, Bi 20%"}, {"frequency_cm-1": 114, "symmetry": "B1", "area_percent_of_strongest": "<1", "kinetic_energy_and_motion": "Te 49%, Bi 32%; shifts TeO₃ groups"}, {"frequency_cm-1": 114, "symmetry": "B2", "area_percent_of_strongest": "<1", "kinetic_energy_and_motion": "Te 47%, Bi 21%, F 17%"}, {"frequency_cm-1": 122, "symmetry": "B1", "area_percent_of_strongest": 4, "kinetic_energy_and_motion": "Bi 48%, F 26%, O 15%"}, {"frequency_cm-1": 122, "symmetry": "A2", "area_percent_of_strongest": "<1", "kinetic_energy_and_motion": "Te 69%, O 20%; shifts TeO₃ groups"}, {"frequency_cm-1": 123, "symmetry": "A1", "area_percent_of_strongest": 3, "kinetic_energy_and_motion": "F 47%, Te 36%"}, {"frequency_cm-1": 123, "symmetry": "B2", "area_percent_of_strongest": 1, "kinetic_energy_and_motion": "F 54%, Te 36%"}, {"frequency_cm-1": 132, "symmetry": "A1", "area_percent_of_strongest": 9, "kinetic_energy_and_motion": "Te 41%, O 27%, F 17%"}, {"frequency_cm-1": 135, "symmetry": "A2", "area_percent_of_strongest": 7, "kinetic_energy_and_motion": "Te 40%, Bi 35%, O 23%"}, {"frequency_cm-1": 141, "symmetry": "B2", "area_percent_of_strongest": "<1", "kinetic_energy_and_motion": "O 44%, F 30%, Te 16%"}, {"frequency_cm-1": 149, "symmetry": "B2", "area_percent_of_strongest": "<1", "kinetic_energy_and_motion": "Bi 38%, F 29%, O 18%"}, {"frequency_cm-1": 151, "symmetry": "B1", "area_percent_of_strongest": "<1", "kinetic_energy_and_motion": "Te 47%, Bi 36%"}, {"frequency_cm-1": 152, "symmetry": "A2", "area_percent_of_strongest": 2, "kinetic_energy_and_motion": "Bi 29%, Te 29%, F 29%"}, {"frequency_cm-1": 166, "symmetry": "A1", "area_percent_of_strongest": 1, "kinetic_energy_and_motion": "Te 36%, F 35%, O 26%"}, {"frequency_cm-1": 168, "symmetry": "A2", "area_percent_of_strongest": "<1", "kinetic_energy_and_motion": "O 72%, F 15%; turns TeO₃ groups"}, {"frequency_cm-1": 185, "symmetry": "B1", "area_percent_of_strongest": "<1", "kinetic_energy_and_motion": "O 74%, Te 16%; turns TeO₃ groups"}, {"frequency_cm-1": 185, "symmetry": "B2", "area_percent_of_strongest": 1, "kinetic_energy_and_motion": "O 65%, F 19%; turns TeO₃ groups"}, {"frequency_cm-1": 192, "symmetry": "A1", "area_percent_of_strongest": 7, "kinetic_energy_and_motion": "O 76%, F 20%; turns TeO₃ groups"}, {"frequency_cm-1": 199, "symmetry": "B1", "area_percent_of_strongest": "<1", "kinetic_energy_and_motion": "O 56%, F 31%"}, {"frequency_cm-1": 205, "symmetry": "A2", "area_percent_of_strongest": "<1", "kinetic_energy_and_motion": "O 67%, Bi 17%, F 15%"}, {"frequency_cm-1": 218, "symmetry": "B1", "area_percent_of_strongest": "<1", "kinetic_energy_and_motion": "O 65%, F 18%"}, {"frequency_cm-1": 224, "symmetry": "A2", "area_percent_of_strongest": "<1", "kinetic_energy_and_motion": "F 69%, O 28%; stretches Bi–F"}, {"frequency_cm-1": 228, "symmetry": "B2", "area_percent_of_strongest": "<1", "kinetic_energy_and_motion": "O 80%; turns TeO₃ groups"}, {"frequency_cm-1": 238, "symmetry": "A1", "area_percent_of_strongest": "<1", "kinetic_energy_and_motion": "O 91%; turns TeO₃ groups"}, {"frequency_cm-1": 245, "symmetry": "A1", "area_percent_of_strongest": 27, "kinetic_energy_and_motion": "O 79%, F 17%"}, {"frequency_cm-1": 248, "symmetry": "B1", "area_percent_of_strongest": 3, "kinetic_energy_and_motion": "F 58%, O 36%; stretches Bi–F"}, {"frequency_cm-1": 257, "symmetry": "A1", "area_percent_of_strongest": 9, "kinetic_energy_and_motion": "F 93%; stretches Bi–F"}, {"frequency_cm-1": 262, "symmetry": "B2", "area_percent_of_strongest": 2, "kinetic_energy_and_motion": "F 87%; stretches Bi–F"}, {"frequency_cm-1": 272, "symmetry": "B2", "area_percent_of_strongest": 1, "kinetic_energy_and_motion": "O 78%, F 21%; turns TeO₃ groups"}, {"frequency_cm-1": 276, "symmetry": "A2", "area_percent_of_strongest": "<1", "kinetic_energy_and_motion": "O 66%, F 25%; turns TeO₃ groups"}, {"frequency_cm-1": 281, "symmetry": "A2", "area_percent_of_strongest": "<1", "kinetic_energy_and_motion": "O 69%, F 23%; bends TeO₃ groups"}, {"frequency_cm-1": 293, "symmetry": "B1", "area_percent_of_strongest": 4, "kinetic_energy_and_motion": "O 57%, F 38%"}, {"frequency_cm-1": 312, "symmetry": "A1", "area_percent_of_strongest": 12, "kinetic_energy_and_motion": "O 90%; stretches Bi–O"}, {"frequency_cm-1": 317, "symmetry": "B2", "area_percent_of_strongest": "<1", "kinetic_energy_and_motion": "O 92%; bends TeO₃ groups"}, {"frequency_cm-1": 339, "symmetry": "A2", "area_percent_of_strongest": "<1", "kinetic_energy_and_motion": "O 74%, F 22%; bends TeO₃ groups"}, {"frequency_cm-1": 370, "symmetry": "B1", "area_percent_of_strongest": "<1", "kinetic_energy_and_motion": "O 87%; bends TeO₃ groups"}, {"frequency_cm-1": 376, "symmetry": "A1", "area_percent_of_strongest": 5, "kinetic_energy_and_motion": "O 91%; bends TeO₃ groups"}, {"frequency_cm-1": 388, "symmetry": "B2", "area_percent_of_strongest": 10, "kinetic_energy_and_motion": "O 89%; bends TeO₃ groups"}, {"frequency_cm-1": 393, "symmetry": "A1", "area_percent_of_strongest": 22, "kinetic_energy_and_motion": "O 83%; bends TeO₃ groups"}, {"frequency_cm-1": 397, "symmetry": "B1", "area_percent_of_strongest": 8, "kinetic_energy_and_motion": "O 63%, F 31%"}, {"frequency_cm-1": 402, "symmetry": "A2", "area_percent_of_strongest": 3, "kinetic_energy_and_motion": "O 75%, F 20%; bends TeO₃ groups"}, {"frequency_cm-1": 414, "symmetry": "B2", "area_percent_of_strongest": 5, "kinetic_energy_and_motion": "O 88%; bends TeO₃ groups"}, {"frequency_cm-1": 427, "symmetry": "B1", "area_percent_of_strongest": 3, "kinetic_energy_and_motion": "O 87%; bends TeO₃ groups"}, {"frequency_cm-1": 433, "symmetry": "A2", "area_percent_of_strongest": "<1", "kinetic_energy_and_motion": "O 87%; bends TeO₃ groups"}, {"frequency_cm-1": 600, "symmetry": "B1", "area_percent_of_strongest": 2, "kinetic_energy_and_motion": "O 88%; stretches Te–O antisymmetrically"}, {"frequency_cm-1": 602, "symmetry": "A2", "area_percent_of_strongest": "<1", "kinetic_energy_and_motion": "O 85%; stretches Te–O antisymmetrically"}, {"frequency_cm-1": 606, "symmetry": "B2", "area_percent_of_strongest": 2, "kinetic_energy_and_motion": "O 87%; stretches Te–O antisymmetrically"}, {"frequency_cm-1": 612, "symmetry": "A1", "area_percent_of_strongest": 4, "kinetic_energy_and_motion": "O 88%; stretches Te–O antisymmetrically"}, {"frequency_cm-1": 628, "symmetry": "A2", "area_percent_of_strongest": 4, "kinetic_energy_and_motion": "O 91%; stretches Te–O antisymmetrically"}, {"frequency_cm-1": 636, "symmetry": "B1", "area_percent_of_strongest": "<1", "kinetic_energy_and_motion": "O 89%; stretches Te–O antisymmetrically"}, {"frequency_cm-1": 643, "symmetry": "A1", "area_percent_of_strongest": 1, "kinetic_energy_and_motion": "O 90%; stretches Te–O antisymmetrically"}, {"frequency_cm-1": 677, "symmetry": "B2", "area_percent_of_strongest": 1, "kinetic_energy_and_motion": "O 90%; stretches Te–O antisymmetrically"}, {"frequency_cm-1": 728, "symmetry": "A2", "area_percent_of_strongest": "<1", "kinetic_energy_and_motion": "O 93%; stretches Te–O symmetrically"}, {"frequency_cm-1": 732, "symmetry": "A1", "area_percent_of_strongest": 30, "kinetic_energy_and_motion": "O 94%; stretches Te–O symmetrically"}, {"frequency_cm-1": 733, "symmetry": "B2", "area_percent_of_strongest": 11, "kinetic_energy_and_motion": "O 94%; stretches Te–O symmetrically"}, {"frequency_cm-1": 741, "symmetry": "B1", "area_percent_of_strongest": 6, "kinetic_energy_and_motion": "O 93%; stretches Te–O symmetrically"}], "optical_modes_by_where_symmetry_allows_them": {"Raman": "18A2", "Raman and infrared": "17A1 + 17B1 + 17B2"}, "mean_electronic_permittivity": 4.6}, "structure": {"cell": {"a": 6.718, "b": 7.147, "c": 7.597}, "sites": [["Bi", "4a", 0.1512, 0.1601, 0], ["Te", "4a", 0.1893, 0.6453, 0.1773], ["O", "4a", 0.0582, 0.2309, 0.7041], ["O", "4a", 0.0871, 0.4667, 0.0174], ["O", "4a", 0.2042, 0.8239, 0.5195], ["F", "4a", 0.0748, 0.1579, 0.3124]], "relaxed_in": "r²SCAN", "starting_structure": "a guess, made by putting other elements into another crystal's structure, and relaxing or resizing it with learned potentials"}, "ground_state": {"method": "r²SCAN", "program": "dft", "energy_above_hull_meV_per_atom": 0, "magnetic_order": "none"}, "notes_on_the_results": {"notes": ["Its lines under 50 cm⁻¹ aren't counted among the strongest, in the shares or in the efficiencies. They lie close to the laser's own line, and their areas go nearly as the inverse square of an unsure frequency. As calculated, and in percent of the strongest line above 50 cm⁻¹, those areas are 21 at 35, 2 at 36 and under 1 at 48 cm⁻¹.", "In the vibration at 56 cm⁻¹, with the largest move of an atom taken as 0.1 Å, the first-order changes of length include −0.09 to +0.13 Å for Bi–O (2.24 to 2.60 Å long, and changing most at 2.54) and 0.00 to +0.03 Å for Bi–F (2.33 to 2.43 Å long, and changing most at 2.43).", "For the three strongest lines above 50 cm⁻¹, the sites with at least 15% of the kinetic energy are: Te (44%) and Bi (38%) in the A1 line at 56 cm⁻¹; O1 (39%), O2 (28%) and O3 (27%) in the A1 line at 732 cm⁻¹; O3 (51%), O1 (19%) and F (17%) in the A1 line at 245 cm⁻¹. An element's sites are numbered in the structure's order.", "Polar modes are given at their transverse frequencies, with only the Raman area that is scattered within about 15 cm⁻¹ of those. Their longitudinal and oblique waves scatter at other frequencies, up to 767 cm⁻¹, and are left out of the lines, the total and the shares.", "The remaining notes are on the crystal's structure and ground state.", "Without spin–orbit coupling, a wide gap in r²SCAN of an oxide of Bi is typically within about 10% of the measured edge of absorption."]}, "run_times": {"this_property": ["r²SCAN DFPT Γ-point phonons, permittivity and Born charges with their ground state (24 atoms, 36 k-points, further k-points of its own for the field's response): 2.2 min on 16 vCPUs (Intel Xeon).", "r²SCAN DFPT Γ-point phonons with their ground state (24 atoms, 96 k-points): 4.8 min on 16 vCPUs (Intel Xeon).", "r²SCAN DFPT Raman tensors and χ⁽²⁾ with their ground state (24 atoms, 18 k-points, 3×3×3 k-mesh for the density and further k-points of its own for the field's response): 2.0 min on 16 vCPUs (Intel Xeon).", "Together these used 2.4 vCPU-hours."]}}